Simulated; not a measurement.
{"reaction": "TaI5 + HN(CH3)2 → Ta(N(CH3)2)I4 + HI", "what": "Protolysis in the gas: the N(CH3)2 of HN(CH3)2 takes the place of I on Ta, and that leaves with its H.", "about": "One reaction of two uncharged molecules in the gas. The first is a precursor for atomic layer or chemical vapour deposition, a fragment of one or the product of its earlier exchanges, and the other a co-reactant, etchant, by-product or radical that it may meet. Such reactions run where doses overlap, and are only analogues of those on a surface. The reaction was listed by rule, so the same pair may react faster in another way, and its molecules may never have been made. Each is taken as a monomer, though some, such as BH3 and many of Al's, dimerise. Formulas show which atoms are joined, and no multiple bonds.", "method": {"program": "PySCF 2.15.1, in Gaussian basis sets with density fitting. Elements beyond Kr have scalar-relativistic core potentials, and lighter ones no relativity.", "search": "The learned potential OrbMol-v2 searched each molecule's shapes, conformers and spins. It sought the path from random guesses with the bonds half made, and by drawing the free molecules together, and followed each saddle down on both sides. Isomers of one complex are taken to interconvert freely.", "structures": "The lowest few forms of each molecule and the lowest path's saddles were relaxed in ωB97X-D3(BJ), in def2-TZVP with def2-SVP on C and H. So were that path's intermediates, and the reactants' complex and the deepest one where the potential binds them by over 34 kJ/mol, in one whole spin. That functional also gave the harmonic vibrations (by finite differences), the dipoles, the Mayer bond orders and the Hirshfeld charges, whose free atoms are spherical, spin-restricted Hartree–Fock ones.", "energies": "Single points on those structures in def2-TZVPD, with no counterpoise correction. ωB97M-V is the main method, and each molecule has the spin that is lowest in it. Open shells are unrestricted, and so is a singlet saddle, pair's complex or molecule with a partly filled d shell, where ωB97X-D3(BJ) finds that lower. Those states were tested for stability only in that functional, from which the others start. The d⁰ molecules of Cr, Ru and Os were tested too, unless a doubt says otherwise, but are taken as open shells only where all four functionals prefer that by 8 kJ/mol or more, since exact exchange favours it. Other singlet molecules are restricted and untested. r²SCAN has no exact exchange, and usually puts barriers too low. Spin–orbit coupling is left out, but for the levels of free O, OH and halogen atoms, which are from separate first-order PBE0 runs in our DFT code.", "thermal_terms": "Ideal gases at 1 bar, of rigid rotors with unscaled harmonic vibrations, each in one conformer. The entropy of modes under about 100 cm⁻¹ is damped by Grimme's formula. All the methods share these terms.", "rates": "Transition-state theory from the free reactants over each saddle, with Eckart's tunnelling. That is in series with their meeting, as hard spheres 5 Å across, and with the products' parting, by detailed balance with such a meeting (or for a single product, with its falling apart at kT/h). They're forward rates, in the limit of high pressure, with any complex in a steady state. An error of 10 kJ/mol changes one eightfold at 300 °C. The shared entropies' error can be tenfold too, and isn't in the spread."}, "known_errors": ["Against measurements on small molecules, ωB97M-V missed three of our five marks. Its reaction enthalpies are off by 7 kJ/mol on average (8%) in 27 cases with no transition metal, which passed, and by 20 (24%) in 14 with one, which missed. Its 16 rates of abstraction are off threefold on average, which passed. Its 12 other rates are off twentyfold, and their changes between like cases by 106%, which missed. The worst are its only two of transition metals: Ti(NMe2)4 with NH3 is ten million times too slow, for no known reason, and Fe(CO)4 with H2, which changes spin, 20,000 times too fast. Its 20 activation energies are off by 7 kJ/mol (42%), which missed. In that order CCSD(T), which lacks that Ti case, is off by 6%, 16%, elevenfold, eightfold and 21%. Four more cases have no calculated rate. Nearly all the rates are of silanes and germanes, and none is of Mo, W, Ru, Rh or Ir, nor of an exchange between centres, a silylation, an addition to an oxo or a transfer of O.", "In 47 random cases with a rate, most of them small, a separate search from other random starts gave one over ten times higher in 1 (2%), by 300,000 times, and over ten times lower in 2.", "DFT refines only the potential's lowest saddle for a stage, unless that fails. "], "molecules": {"TaI5": {"spin": "singlet", "reacting_bonds": ["Ta–I 2.61 Å, order 1.26"], "charges_e": ["Ta +0.34"], "dipole_D": 0.01, "symmetry_number": 6}, "HN(CH3)2": {"spin": "singlet", "reacting_bonds": ["H–N 1.01 Å, order 0.98"], "dipole_D": 1.07, "symmetry_number": 1}, "Ta(N(CH3)2)I4": {"spin": "singlet", "reacting_bonds": ["Ta–N 1.90 Å, order 1.38"], "charges_e": ["Ta +0.45"], "dipole_D": 4.32, "symmetry_number": 2}, "HI": {"spin": "singlet", "reacting_bonds": ["H–I 1.61 Å, order 0.99"], "dipole_D": 0.51, "symmetry_number": 1}}, "reaction_enthalpy_at_298_K_kJ_mol": {"ωB97M-V": -22.9, "PW6B95-D3(BJ)": -3.6, "PBE0-D3(BJ)": -7.2, "r²SCAN-D4": -11.3, "range": "19.3 kJ/mol, 172% of their mean size", "signs": "agree"}, "of_which_zero_point_kJ_mol": -14.2, "reaction_entropy_at_298_K_J_mol_K": -6.2, "ωB97M-V_reaction_free_energy_at_1_bar_kJ_mol": {"100 °C": -20.4, "200 °C": -19.8, "300 °C": -19.4, "400 °C": -19.0}, "paths": [{"whole_spin": "singlet", "tries": 152, "path": "The lowest found. A lower one may exist.", "stages": [{"saddle_between": "the reactants' complex and an intermediate that of the reacting bonds has only the old H–N and the new Ta–N, by descents in DFT", "imaginary_mode_cm-1": "51i", "enthalpy_over_the_free_reactants_at_298_K_kJ_mol": {"ωB97M-V": 14.8, "PW6B95-D3(BJ)": 18.3, "PBE0-D3(BJ)": 12.1, "r²SCAN-D4": 11.8, "range": "6.5 kJ/mol, 46% of their mean size", "signs": "agree"}, "of_which_zero_point_kJ_mol": 5.5, "entropy_at_298_K_J_mol_K": -179.0, "parting": ["Ta–I 4.06 Å, order 0.22", "H–N 1.07 Å, order 0.75"], "forming": ["Ta–N 2.24 Å, order 0.59", "H–I 2.24 Å, order 0.42"], "charge_on_the_first_reactants_atoms_e": -0.15, "structure_Å": "Ta 0.00 0.00 0.00; I -0.72 0.79 2.40; I 0.33 -2.43 0.76; I -2.13 0.84 -1.14; I 1.98 1.71 0.08; I -1.43 -2.68 -2.69; C 2.32 -1.13 -1.94; H 3.06 -0.33 -1.84; H 2.49 -1.67 -2.89; H 2.44 -1.83 -1.11; N 0.96 -0.55 -1.95; H 0.29 -1.34 -2.20; C 0.84 0.40 -3.09; H 1.35 1.34 -2.84; H -0.21 0.58 -3.30; H 1.30 -0.05 -3.98"}, {"saddle_between": "an intermediate that of the reacting bonds has only the old H–N and the new Ta–N and the products' complex, by descents on the potential, whose saddle is like this one", "imaginary_mode_cm-1": "690i", "enthalpy_over_the_free_reactants_at_298_K_kJ_mol": {"ωB97M-V": 8.3, "PW6B95-D3(BJ)": 16.4, "PBE0-D3(BJ)": 4.0, "r²SCAN-D4": -1.2, "range": "17.6 kJ/mol, of values near zero", "signs": "too near zero to tell"}, "of_which_zero_point_kJ_mol": -11.4, "entropy_at_298_K_J_mol_K": -169.9, "parting": ["Ta–I 4.36 Å, order 0.09", "H–N 1.43 Å, order 0.24"], "forming": ["Ta–N 2.07 Å, order 0.90", "H–I 1.79 Å, order 0.75"], "charge_on_the_first_reactants_atoms_e": -0.05, "structure_Å": "Ta 0.00 0.00 0.00; I 1.52 0.88 2.00; I -0.37 -0.40 -4.33; I -1.72 -0.80 1.84; I -0.07 2.29 -1.18; I 1.85 -1.50 -0.99; C -1.63 -2.22 -1.41; H -2.08 -2.46 -2.38; H -0.68 -2.77 -1.32; H -2.30 -2.54 -0.60; N -1.40 -0.77 -1.32; H -0.82 -0.54 -2.61; C -2.70 -0.10 -1.52; H -3.38 -0.36 -0.69; H -3.14 -0.43 -2.47; H -2.58 0.99 -1.55"}], "lowest_complexes_found": [{"what": "the reactants' complex", "enthalpy_over_the_free_reactants_at_298_K_kJ_mol": {"ωB97M-V": -115.0, "PW6B95-D3(BJ)": -112.2, "PBE0-D3(BJ)": -107.4, "r²SCAN-D4": -96.7, "range": "18.3 kJ/mol, 17% of their mean size", "signs": "agree"}, "entropy_at_298_K_J_mol_K": -181.2, "parting": ["Ta–I 2.69 Å, order 1.17", "H–N 1.02 Å, order 0.94"], "forming": ["Ta–N 2.41 Å, order 0.39", "H–I 2.92 Å, order 0.00"], "charge_on_the_first_reactants_atoms_e": -0.18}, {"what": "an intermediate that of the reacting bonds has only the old H–N and the new Ta–N", "enthalpy_over_the_free_reactants_at_298_K_kJ_mol": {"ωB97M-V": 7.8, "PW6B95-D3(BJ)": 11.6, "PBE0-D3(BJ)": 3.4, "r²SCAN-D4": 0.1, "range": "11.5 kJ/mol, of values near zero", "signs": "too near zero to tell"}, "entropy_at_298_K_J_mol_K": -167.6, "parting": ["Ta–I 4.42 Å, order 0.10", "H–N 1.08 Å, order 0.70"], "forming": ["Ta–N 2.22 Å, order 0.63", "H–I 2.19 Å, order 0.51"], "charge_on_the_first_reactants_atoms_e": -0.14}]}], "rates": {"°C": [100, 200, 300, 400], "log10_rate_constant_cm3_per_molecule_and_s": {"ωB97M-V": [-17.9, -17.4, -17.0, -16.7], "PW6B95-D3(BJ)": [-18.4, -17.8, -17.3, -17.0], "PBE0-D3(BJ)": [-17.5, -17.1, -16.7, -16.5], "r²SCAN-D4": [-17.5, -17.0, -16.7, -16.4], "range": [0.9, 0.8, 0.6, 0.6]}, "ωB97M-V_log10_chance_per_collision": [-8.4, -7.9, -7.6, -7.3], "ωB97M-V_limited_at_300_°C_by": "a saddle"}, "doubts": ["Some of these results are doubtful; see the notes after them."], "notes_on_the_results": {"doubts": ["On the potential the singlet saddle's descent towards the products stops in a strained form, about 26 kJ/mol over them. The way between the two wasn't sought, so the barrier may be higher."]}, "run_times": ["search over shapes, conformers and spins, with the learned potential OrbMol-v2, 4 runs (2 to 14 atoms): 7 to 56 s each on 4 vCPUs (AMD EPYC, Intel Xeon).", "ωB97X-D3(BJ) relaxations and vibrations, and single points in four functionals, in PySCF (6 atoms): 1,069 s on 8 vCPUs (AMD EPYC).", "ωB97X-D3(BJ) relaxations and vibrations, and single points in four functionals, in PySCF, 2 runs (2 to 10 atoms): 11 to 95 s each on 4 vCPUs (AMD EPYC).", "ωB97X-D3(BJ) relaxations and vibrations, and single points in four functionals, in PySCF (14 atoms): 1,432 s on 16 vCPUs (AMD EPYC).", "search for a reaction's path, with the learned potential OrbMol-v2, 2 runs (16 atoms): 257 to 552 s each on 16 vCPUs (AMD EPYC, Intel Xeon).", "ωB97X-D3(BJ) saddle search and vibrations, and single points in four functionals, in PySCF, 2 runs (16 atoms): 2,988 to 5,659 s each on 16 vCPUs (AMD EPYC, Intel Xeon).", "ωB97X-D3(BJ) relaxation of a complex, its vibrations, and single points in four functionals, in PySCF, 2 runs (16 atoms): 2,342 to 2,492 s each on 16 vCPUs (AMD EPYC)."]}